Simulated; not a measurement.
{"property": "nucleation of a metal on a surface: a small cluster, flat against heaped", "metal": "Au", "atoms": 5, "substrate": "Pt(111)", "series": ["Au clusters on Pt(111), by the number of atoms", "Clusters of 5 atoms on Pt(111), by the metal", "Clusters of 5 Au atoms, by the substrate"], "slab": "The slab was cut from the bulk crystal, and its lowest 32 atoms are held. Its cell has 64 atoms.", "method": "Plane-wave PAW DFT, with a dipole correction, a 3×3 k-mesh and 0.15 eV of Gaussian smearing, from which the energies are extrapolated to none. r²SCAN+rVV10 (cutoff 570 eV) chose the structures. RPBE (420 eV) and PBEsol (420 eV) relaxed those again wherever they give a value, with no wider search. Each of these has its own lattice constant. In the DFT code each final energy had a search for lower electronic states with collinear spins, which doesn't try every magnetic order. There is no spin–orbit, zero-point or thermal term, and no vibrations were calculated. The free atom is in each method's lowest state, which needn't be the real atom's.", "search": "The learned potentials PET-MAD-S v1.6.0 and PET-OMat-S v1.0.0 (with D3) relaxed 200 random, grown and altered starts, and any that split or came within 4.3 Å of its periodic image was dropped. r²SCAN+rVV10 at 450 eV on a 2×2 k-mesh shifted off Γ began to relax 20 of their low structures, and went on with 8, of which 3 had the full settings. A potential also chose some of the relaxations' steps, but every structure here ends on DFT's own forces (at most 0.06 eV/Å, or 0.08 in the other relaxed methods).", "definitions": "A cluster is heaped if an atom sits on top of others, or stands over 1.2 Å above one and clearly further from the slab, so an upright one counts. Any other is called flat, and can be tilted, puckered or even three-dimensional. Either may be a saddle. One under which a bond of the slab has parted counts apart, as reacted. Reactions, alloying and defects weren't searched for. But for their difference, the energies are of the lower of flat and heaped, and a positive binding is a gain.", "known_errors": "This method missed our own marks against measurements. In r²SCAN+rVV10, dimers' binding on metals had a median error of 47% (0.09 eV; always guessing the measured median gives 34%), too strong in 6 of 14, with the right sign in 10 of 11 changes over 0.1 eV. Lone atoms' binding, nearly all on metals, had a median error of 26% (0.53 eV; always guessing the measured median gives 15%), too strong in 21 of 26, with the right sign in 48 of 62 changes over 0.1 eV. Whether the flat cluster of six is the lower gave the observed wetting in 50 of 59 pairs, and wrongly said 'wets' in 9 and 'does not wet' in 0, while guessing that metals alone are wetted gets 50. No nitride, silica or passivated face was among these. A search of twice the effort from another seed, on 25 random pairs of this sort, ended over 0.1 eV lower for 8 of 129 structures and as much higher for 1 (by at most 1.2 eV, or 11% of that one's binding against free atoms). It found 6 forms that the first hadn't, and missed 3. With a denser mesh (and a metal one layer thicker) or a wider sheet, the binding per atom of 12 clusters of four against free atoms moved by at most 0.09 eV (2%). Heaped less flat moved by at most 0.11 eV (10% of its mean size), but for one case whose new search missed the lowest heap, by 2.0 eV.", "doubts": ["Some of these results are doubtful; see the notes after them."], "energies_eV": {"heaped less flat, for the whole cluster (positive if flat is lower)": {"r²SCAN+rVV10": 0.47, "RPBE": 0.21, "PBEsol": 0.44}, "binding per atom, against lone adatoms": {"r²SCAN+rVV10": 0.27, "RPBE": 0.11, "PBEsol": 0.3}, "binding of the last atom, against a lone adatom": {"r²SCAN+rVV10": 0.45, "RPBE": 0.23, "PBEsol": 0.49}, "energy per atom over the bulk metal": {"r²SCAN+rVV10": 0.19, "RPBE": 0.03, "PBEsol": 0.21}, "binding per atom, against free atoms": {"r²SCAN+rVV10": 3.62, "RPBE": 2.43, "PBEsol": 3.53}, "binding against two clusters, of 3 and 2 atoms": {"r²SCAN+rVV10": 0.67, "RPBE": 0.33, "PBEsol": 0.71}}, "agreement_on_the_sign": {"heaped less flat, for the whole cluster (positive if flat is lower)": "all 3 methods agree", "binding per atom, against lone adatoms": "all 3 methods agree"}, "structures_in_r²SCAN+rVV10": {"surface_cell_ang": [[11.1, 0.0], [5.55, 9.62]], "flat": {"shape": "planar", "raised_atoms": 0, "distances_between_neighbours_ang": [2.76, 2.76, 2.76, 2.79, 2.79, 2.84, 2.84], "each_atom's_nearest_in_the_slab_ang": ["Pt 2.79, Pt 2.79, Pt 2.89", "Pt 2.70, Pt 2.76, Pt 2.80", "Pt 2.70, Pt 2.76, Pt 2.80", "Pt 2.69, Pt 2.73, Pt 2.75", "Pt 2.69, Pt 2.73, Pt 2.75"], "heights_over_the_clean_slab's_highest_atom_but_H_ang": [2.24, 2.17, 2.17, 2.16, 2.16], "largest_move_of_a_slab_atom_but_H_ang": 0.12, "bader_charge_e": 0.02, "atoms'_Hirshfeld_moments_muB": [0.0, 0.0, 0.0, 0.0, 0.0], "moment_of_the_cell_muB": 0.0, "work_function_eV": 5.12, "binding_within_the_cluster_lifted_off_and_frozen_eV": 8.99, "binding_of_that_frozen_cluster_to_the_slab_eV": 9.14, "distance_to_its_periodic_image_ang": 5.6, "atoms_from_its_middle_ang": ["Au 0.87 0.51 0.06", "Au -1.96 0.46 -0.01", "Au -0.58 -1.93 -0.01", "Au -0.54 2.87 -0.02", "Au 2.21 -1.90 -0.02"], "nearest_slab_atoms_ang": ["Pt 3.66 -2.74 -2.13", "Pt -0.54 4.54 -2.13", "Pt -3.41 -0.35 -2.13", "Pt -2.01 -2.78 -2.13", "Pt 0.92 2.13 -2.20", "Pt 2.31 -0.27 -2.20", "Pt -2.03 2.12 -2.21", "Pt 0.82 -2.82 -2.21", "Pt -0.56 -0.32 -2.30"]}, "heaped": {"shape": "three-dimensional", "raised_atoms": 1, "distances_between_neighbours_ang": [2.72, 2.72, 2.72, 2.72, 2.88, 2.89, 2.93, 2.93], "each_atom's_nearest_in_the_slab_ang": ["Pt 2.67, Pt 2.72, Pt 2.77", "Pt 2.69, Pt 2.72, Pt 2.80", "Pt 2.69, Pt 2.72, Pt 2.80", "Pt 2.67, Pt 2.72, Pt 2.77", "Pt 4.31"], "heights_over_the_clean_slab's_highest_atom_but_H_ang": [2.13, 2.18, 2.18, 2.13, 3.94], "largest_move_of_a_slab_atom_but_H_ang": 0.14, "bader_charge_e": 0.04, "atoms'_Hirshfeld_moments_muB": [0.0, 0.0, 0.0, 0.0, 0.0], "moment_of_the_cell_muB": 0.0, "work_function_eV": 5.07, "binding_within_the_cluster_lifted_off_and_frozen_eV": 8.09, "binding_of_that_frozen_cluster_to_the_slab_eV": 9.56, "distance_to_its_periodic_image_ang": 7.2, "atoms_from_its_middle_ang": ["Au -1.99 -0.52 -0.38", "Au 0.55 -1.98 -0.33", "Au 1.99 0.51 -0.33", "Au -0.54 1.98 -0.38", "Au -0.02 0.01 1.42"], "nearest_slab_atoms_ang": ["Pt -3.52 -1.24 -2.45", "Pt -0.69 3.67 -2.45", "Pt 3.54 1.21 -2.42", "Pt 0.72 -3.67 -2.42", "Pt 0.75 1.22 -2.65", "Pt -0.68 -1.26 -2.65", "Pt -2.15 1.24 -2.52", "Pt 2.17 -1.25 -2.50"]}}, "lone_adatom": {"binding_against_the_free_atom_eV": {"r²SCAN+rVV10": 3.36, "RPBE": 2.31, "PBEsol": 3.22}, "in_r²SCAN+rVV10": {"each_atom's_nearest_in_the_slab_ang": ["Pt 2.65, Pt 2.65, Pt 2.65"], "heights_over_the_clean_slab's_highest_atom_but_H_ang": [2.03], "largest_move_of_a_slab_atom_but_H_ang": 0.1, "bader_charge_e": 0.02, "atoms'_Hirshfeld_moments_muB": [0.0], "moment_of_the_cell_muB": 0.0, "work_function_eV": 5.38}}, "free_atom's_unpaired_electrons": {"r²SCAN+rVV10": 1.0, "RPBE": 1.0, "PBEsol": 1.0}, "bulk_metal_cohesive_energy_eV": {"r²SCAN+rVV10": 3.82, "RPBE": 2.46, "PBEsol": 3.73}, "clean_slab_in_r²SCAN+rVV10": {"work_function_eV": 5.83}, "other_runs": "Those of the lone adatom, the clean slab and the other references are in this pair's record of two atoms, and each smaller cluster's in its own.", "notes_on_the_results": {"doubts": ["With 4 and 5 Au a learned potential gave a lower structure that came too near its periodic image, such as an endless chain, so a larger cell may hold a lower and longer shape.", "The program questioned the state or energy of the lone adatom in r²SCAN+rVV10 (unconfirmed_nonmagnetic_state), the flat cluster of 4 in r²SCAN+rVV10 (unconfirmed_nonmagnetic_state), the heaped cluster of 4 in r²SCAN+rVV10 (unconfirmed_nonmagnetic_state), the flat cluster in r²SCAN+rVV10 (unconfirmed_nonmagnetic_state), the heaped cluster in r²SCAN+rVV10 (unconfirmed_nonmagnetic_state) and the clean slab in r²SCAN+rVV10 (unconfirmed_nonmagnetic_state)."]}, "run_times": ["search for a cluster's structures on the learned potential PET-MAD-S v1.6.0 (69 atoms): 340 s on 8 vCPUs (Intel Xeon).", "search for a cluster's structures on the learned potential PET-OMat-S v1.0.0 (69 atoms): 266 s on 8 vCPUs (AMD EPYC).", "r²SCAN+rVV10 points of a first look at a cluster (first steps chosen on PET-MAD-S v1.6.0, corrected to them), in the DFT code, 10 runs (69 atoms): 71 to 231 s each on 8 vCPUs (AMD EPYC, AMD EPYC 9755, Intel Xeon).", "r²SCAN+rVV10 points of a first look at a cluster (first steps chosen on PET-OMat-S v1.0.0, corrected to them), in the DFT code, 10 runs (69 atoms): 72 to 273 s each on 8 vCPUs (AMD EPYC, AMD EPYC 9755, Intel Xeon).", "r²SCAN+rVV10 points that relax a cluster (first steps chosen on PET-OMat-S v1.0.0, corrected to them), in the DFT code, 2 runs (69 atoms): 81 to 87 s each on 8 vCPUs (Intel Xeon).", "r²SCAN+rVV10 points that relax a cluster, with the search for lower states (first steps chosen on PET-MAD-S v1.6.0, corrected to them), in the DFT code, 2 runs (69 atoms): 1,891 to 4,199 s each on 16 vCPUs (AMD EPYC, AMD EPYC 9755).", "r²SCAN+rVV10 points that relax a cluster, with the search for lower states (first steps chosen on PET-OMat-S v1.0.0, corrected to them), in the DFT code (69 atoms): 3,879 s on 16 vCPUs (AMD EPYC 9755).", "RPBE points that relax a cluster, with the search for lower states (first steps chosen on PET-MAD-S v1.6.0, corrected to them), in the DFT code, 2 runs (69 atoms): 416 to 511 s each on 16 vCPUs (Intel Xeon).", "PBEsol points that relax a cluster, with the search for lower states (first steps chosen on PET-MAD-S v1.6.0, corrected to them), in the DFT code, 2 runs (69 atoms): 394 to 685 s each on 16 vCPUs (Intel Xeon).", "r²SCAN+rVV10 single points of a cluster lifted off its slab, with the search for lower states, in the DFT code, 2 runs (5 atoms): 97 to 273 s each on 8 vCPUs (AMD EPYC, Intel Xeon)."]}